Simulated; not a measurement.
{"series": "The ideal strength of zinc-blende SiC in tension along [1 0 0], by pressure", "what_changes": "the hydrostatic pressure", "about": "These values are gathered from the members' own records, and the series may have further members that aren't given here. A pair of members is compared in the methods that have both. The methods disagree on it if two put it in opposite orders, each by more than any stated margin, and it's otherwise too close to tell if one is within that margin. Signs are counted likewise. A percentage is null where the mean size is within the margin. Agreement between methods doesn't show that they're right.", "quantities": [{"quantity": "the peak stress, in GPa", "methods_and_checks": [{"for": ["-2 GPa", "4 GPa", "8 GPa"], "about": "The ideal strength is the first peak of the true stress against the engineering strain, along a path that keeps the cell's periodicity and the symmetry that the load leaves. It is an upper bound for a crystal with no defects, and real ones usually fail far below it. Each functional followed its own path in VASP 6.6.1 (a patched build), but any value of HSE06's is an estimate from a single point. Values of this sort haven't been checked against measurements."}, {"for": ["0 GPa"], "about": "The ideal strength is the first peak of the true stress against the engineering strain, along a path that keeps the cell's periodicity and the symmetry that the load leaves. It is an upper bound for a crystal with no defects, and real ones usually fail far below it. Each functional followed its own path in VASP 6.6.1 (a patched build), but any value of HSE06's is an estimate from a single point. On the cases calculated so far, the main method missed its check against published measurements, most of them taken from abstracts or at second hand: the limit in tension should be at least the strength of the best whiskers, nanowires and sheets, and was 2.4 times that at the median of 31 axes. But it was over 10% below in 5, mostly fcc metals along [1 1 0], whose measurements are themselves doubtful. Over all, the order was right in 84% of the pairs whose measurements differ by over 30%."}], "members": [{"member": "-2 GPa", "r2SCAN": 94.8, "PBEsol": 89.1, "RPBE": 82.7, "HSE06": 103.1}, {"member": "0 GPa", "r2SCAN": 98.4, "PBEsol": 92.2, "RPBE": 86.1, "HSE06": 106.6}, {"member": "4 GPa", "r2SCAN": 105.1, "PBEsol": 97.9, "RPBE": 92.5, "HSE06": 112.8}, {"member": "8 GPa", "r2SCAN": 111.2, "PBEsol": 102.9, "RPBE": 98.2, "HSE06": 118.1}], "agreement": {"margin": 0.2, "all methods": {"on_each_member's_sign": {"agree": 4, "disagree": 0}, "on_each_pair's_order": {"agree": 6, "disagree": 0}}, "PBEsol against r2SCAN": {"on_each_member's_sign": {"agree": 4, "disagree": 0}, "on_each_pair's_order": {"agree": 6, "disagree": 0}, "mean_difference": -6.85, "mean_absolute_difference_as_percent_of_the_mean_size": 6.7, "mean_absolute_difference_in_changes_between_members_as_percent_of_their_mean_size": 15.7}, "RPBE against r2SCAN": {"on_each_member's_sign": {"agree": 4, "disagree": 0}, "on_each_pair's_order": {"agree": 6, "disagree": 0}, "mean_difference": -12.5, "mean_absolute_difference_as_percent_of_the_mean_size": 12.2, "mean_absolute_difference_in_changes_between_members_as_percent_of_their_mean_size": 5.4}, "HSE06 against r2SCAN": {"on_each_member's_sign": {"agree": 4, "disagree": 0}, "on_each_pair's_order": {"agree": 6, "disagree": 0}, "mean_difference": 7.77, "mean_absolute_difference_as_percent_of_the_mean_size": 7.6, "mean_absolute_difference_in_changes_between_members_as_percent_of_their_mean_size": 8.4}}}, {"quantity": "the strain at the peak, in per cent", "methods_and_checks": [{"for": ["-2 GPa", "4 GPa", "8 GPa"], "about": "The ideal strength is the first peak of the true stress against the engineering strain, along a path that keeps the cell's periodicity and the symmetry that the load leaves. It is an upper bound for a crystal with no defects, and real ones usually fail far below it. Each functional followed its own path in VASP 6.6.1 (a patched build), but any value of HSE06's is an estimate from a single point. Values of this sort haven't been checked against measurements."}, {"for": ["0 GPa"], "about": "The ideal strength is the first peak of the true stress against the engineering strain, along a path that keeps the cell's periodicity and the symmetry that the load leaves. It is an upper bound for a crystal with no defects, and real ones usually fail far below it. Each functional followed its own path in VASP 6.6.1 (a patched build), but any value of HSE06's is an estimate from a single point. On the cases calculated so far, the main method missed its check against published measurements, most of them taken from abstracts or at second hand: the limit in tension should be at least the strength of the best whiskers, nanowires and sheets, and was 2.4 times that at the median of 31 axes. But it was over 10% below in 5, mostly fcc metals along [1 1 0], whose measurements are themselves doubtful. Over all, the order was right in 84% of the pairs whose measurements differ by over 30%."}], "members": [{"member": "-2 GPa", "r2SCAN": 35.0, "PBEsol": 32.5, "RPBE": 32.5}, {"member": "0 GPa", "r2SCAN": 35.0, "PBEsol": 32.5, "RPBE": 32.5}, {"member": "4 GPa", "r2SCAN": 35.0, "PBEsol": 32.5, "RPBE": 32.5}, {"member": "8 GPa", "r2SCAN": 35.0, "PBEsol": 32.5, "RPBE": 32.5}], "agreement": {"margin": 2.0, "all methods": {"on_each_member's_sign": {"agree": 4, "disagree": 0}, "on_each_pair's_order": {"agree": 0, "disagree": 0, "too_close_to_tell": 6}}, "PBEsol against r2SCAN": {"on_each_member's_sign": {"agree": 4, "disagree": 0}, "on_each_pair's_order": {"agree": 0, "disagree": 0, "too_close_to_tell": 6}, "mean_difference": -2.5, "mean_absolute_difference_as_percent_of_the_mean_size": 7.1, "mean_absolute_difference_in_changes_between_members_as_percent_of_their_mean_size": null}, "RPBE against r2SCAN": {"on_each_member's_sign": {"agree": 4, "disagree": 0}, "on_each_pair's_order": {"agree": 0, "disagree": 0, "too_close_to_tell": 6}, "mean_difference": -2.5, "mean_absolute_difference_as_percent_of_the_mean_size": 7.1, "mean_absolute_difference_in_changes_between_members_as_percent_of_their_mean_size": null}}}]}